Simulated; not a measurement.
{"formula": "RaPtPoO6", "space_group": "P312", "property": "effective masses", "method": {"name": "r²SCAN without spin–orbit coupling or phonons, as the bare bands' conductivity masses, averaged over each edge's carriers at 300 K", "program": "The DFT code and BoltzTraP2 26.3.1"}, "notes": ["A carrier's mass is the harmonic mean over directions.", "The distance to the next band is the least at one k-point, among the states within 0.1 eV of the edge.", "Spin–orbit coupling on its heavy atoms can change the masses markedly.", "The remaining notes are on the crystal's structure and ground state.", "Nearly all the compounds of Po and Ra from which the hull is built are copies of like elements' compounds, so a missing competing phase is likelier than usual.", "In our tests on compounds of Rh, Ir, Pd, Pt or Au with oxygen or a halogen, the gap in r²SCAN was typically 30 to 50% narrower than HSE06's, which may itself be too wide."], "caution": "Some of these results are doubtful; see the notes after them.", "structure": {"cell": {"a": 5.417, "c": 6.004}, "sites": [["Ra", "1a", 0, 0, 0], ["Pt", "1d", "1/3", "2/3", 0.5], ["Po", "1f", "2/3", "1/3", 0.5], ["O", "6l", 0.0129, 0.3781, 0.6868]], "relaxed_in": "r²SCAN", "starting_structure": "a guess, made by putting other elements into another crystal's structure, with its cell estimated from like compounds, by learned potentials and a fit to DFT's volumes"}, "values": {"electron_mass_mₑ": 1.2, "electron_masses_by_direction_mₑ": {"in the ab plane": 1.6, "along c": 0.82}, "electron_density_of_states_mass_mₑ": 1.2, "effective_density_of_conduction_states_at_300_K_per_cm3": 3.1e+19, "conduction_bottom_at": "Γ", "distance_to_the_next_conduction_band_eV": 2.01, "hole_mass_mₑ": 3.2, "hole_masses_by_direction_mₑ": {"in the ab plane": 2.8, "along c": 4.4}, "hole_density_of_states_mass_mₑ": 6.1, "effective_density_of_valence_states_at_300_K_per_cm3": 3.8e+20, "valence_top_at": "M", "distance_to_the_next_valence_band_eV": 0.06}, "ground_state": {"method": "r²SCAN", "program": "dft", "energy_above_hull_meV_per_atom": 0, "magnetic_order": "none"}, "notes_on_the_results": {"on_the_method": {"known_error": "We have no test on bands as narrow as its holes', whose masses depend strongly on the functional, and whose real carriers often hop as small polarons."}}, "run_times": {"this_property": ["r²SCAN single point with band energies, 2 runs (9 atoms, 81 k-points): 29 s (bands at 55 k-points) and 32 s (bands at 63 k-points) on 4 vCPUs (Intel Xeon).", "r²SCAN single point with band energies, 3 runs (9 atoms, 81 k-points): from 24 s (bands at 276 k-points) to 31 s (bands at 320 k-points) on 16 vCPUs (Intel Xeon), summing to 84 s.", "BoltzTraP2, band interpolation and Boltzmann transport (9 atoms, 4 bands, 354 irreducible k-points): 8 s on 4 vCPUs (AMD EPYC).", "Together these used 27 vCPU-minutes."]}}